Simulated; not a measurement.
{"subject": "Diffusion of Ta along the Σ7 (321)[-111] symmetric tilt boundary of Rh (fcc)", "series": ["Solutes and the host's own atoms diffusing along the Σ7 (321)[-111] symmetric tilt boundary of Rh (fcc), in which the moving element changes", "Diffusion of Ta along grain boundaries of Rh (fcc), in which the boundary changes", "Diffusion of Ta along the Σ7 (321)[-111] symmetric tilt boundary of metals, in which the host changes"], "method": "Plane-wave PAW r²SCAN, at a cutoff of 450 eV, with no spin–orbit coupling, zero-point energy, tunnelling or entropy. The periodic cell has 144 sites and one defect, 8.5 Å from its images. Its size is fixed, as are the atoms at its second boundary, 12.4 Å away. The perfect crystal's cell has 108 sites, and meshes that are about as dense. A learned potential proposed the defect's forms and the hops between them, some of several atoms at once, within about 4.5 Å of the boundary. An optimiser of ours then relaxed on r²SCAN's forces the forms that might be lowest, and the forms and saddles of the lowest routes, aiming at 0.03 eV/Å, on 5 k-points and with a Gaussian smearing of 0.25 eV. Those runs had no spin. It passed by those of the host's hops that the potential, corrected by the case's DFT results, put about 0.3 eV or more under their route's top. Hops in which atoms pass from site to site in a ring round the cell were left out. Each relaxed hop was traced from end to end, in steps that move no atom by more than about 1 Å, so a short one may have no points but its ends and its top. No frequencies were calculated. Each energy is a single point on 29 k-points, with a search for lower electronic states, extrapolated from a smearing of 0.15 eV. There the program solves a few k-points and interpolates to the rest, and the search's trials take a coarser mesh. The other methods are such single points on r²SCAN's deciding structures, on 29 k-points, scaled to their own volume of Rh: PBEsol (360 eV, lengths × 0.9943) and RPBE (360 eV, lengths × 1.0142). Lengths, charges and moments are r²SCAN's. A route is a chain of hops that carries Ta on without end, at least partly along the named direction, and its migration barrier is its highest point over that defect's lowest form. A guest and its vacancy or extra atom travel together, within about half the cell's width, so routes on which they part are left out. Each activation energy counts from the lowest state in its own cell, so where the boundary binds the mover it can have a higher one than the crystal and still carry more. An activation energy adds the cost of forming that defect from the lowest state of Ta in the same cell, with the host's atoms taken from or given to the perfect crystal.", "known_errors": "In random cases without a gap, a second search, twice as hard and on another potential, changed the easiest direction's value by 0.03 eV on average (2% of the mean value), and by over 0.1 eV in 4 of 32, and the other direction's by 0.02 eV on average (1% of the mean value), and by over 0.1 eV in 3 of 32. In tests, mostly of metals' grain boundaries, a new search in a cell of about twice the area changed the easiest direction's value by 0.15 eV on average (8% of the mean value), and by over 0.1 eV in 7 of 12, and the other direction's by 0.13 eV on average (6% of the mean value), and by over 0.1 eV in 3 of 11. One ordered boundary or interface at 0 K isn't a real one, which is more disordered and has many routes.", "lab_check": "This sort missed its lab check, of activation energies in metals. Differences between guests in one metal were off by 0.41 eV, or 148% of their measured size. Differences between metals' self-diffusion were off by 0.50 eV, or 54% of their measured size. Most guests' measurements are of the triple product, which includes segregation, and were compared with the route's top over the guest in the perfect crystal. The median of three of our higher-energy boundaries stood for a polycrystal. Each was taken in its easiest direction, though a real polycrystal needs the harder ones too.", "clean_boundary": {"method": "r²SCAN", "crystal": "fcc", "sigma": 7, "disorientation_deg": 38.21, "energy_J_m2": 1.349, "excess_volume_A": 0.25, "work_of_separation_J_m2": 4.01, "roomiest_hole_radius_A": 2.13, "roomiest_hole_radius_in_the_bulk_A": 1.9, "repeat_in_coincidence_cells": 1, "found_by": "A search of 1,778 trials on interatomic potentials, ranked by the learned PET-MAD, varied the grains' slide, the boundary's number of atoms and its repeat, at the crystal's composition. r²SCAN relaxed the lowest candidates, and this is the lowest of those that ended soundly, or the simplest that ties with it."}, "in_the_perfect_crystal": [{"defect": "Ta on a site", "searched": {"PET-MAD": {"starts": 5, "forms": 1}, "r²SCAN": {"forms": 1}}, "forms": [{"form": "A", "Ta": {"neighbours_A": {"Rh": [2.69, 2.69, 2.69, 2.69, 2.69, 2.69, 2.69, 2.69, 2.69, 2.69, 2.69, 2.69]}, "next_atom_beyond_those_A": 3.8, "Voronoi_volume_A3": 13.7, "from_the_nearest_Rh_site_A": 0.0, "Bader_charge_e": 1.62}, "over_the_lowest_form_eV": {"r²SCAN": 0.0}}], "lowest_form_over_the_lowest_state_of_Ta_here_eV": {"r²SCAN": 0.0, "PBEsol": 0.0, "RPBE": 0.0}}, {"defect": "Ta in place of Rh, with one Rh vacancy", "searched": {"PET-MAD": {"starts": 20, "forms": 7, "paths": 21}, "r²SCAN": {"forms": 5, "paths": 2, "further_tops_looked_at": 3}}, "forms": [{"form": "A", "Ta": {"neighbours_A": {"Rh": [2.67, 2.67, 2.67, 2.67, 2.69, 2.69, 2.7, 2.7, 2.7, 2.71, 2.71, 2.74]}, "next_atom_beyond_those_A": 3.77, "Voronoi_volume_A3": 13.8, "from_the_nearest_Rh_site_A": 0.05, "Bader_charge_e": 1.63}, "emptiest_Rh_site_before_it_was_emptied": {"neighbours_A": {"Rh": [2.69, 2.69, 2.69, 2.69, 2.69, 2.69, 2.69, 2.69, 2.69, 2.69, 2.69, 2.69]}, "next_atom_beyond_those_A": 3.8, "Voronoi_volume_A3": 13.7}, "nearest_atom_to_that_site_now_A": 2.63, "Ta_to_that_A": 5.33, "over_the_lowest_form_eV": {"r²SCAN": 0.0}}, {"form": "B", "Ta": {"neighbours_A": {"Rh": [2.69, 2.69, 2.69, 2.69, 2.69, 2.69, 2.69, 2.69, 2.69, 2.69, 2.69, 2.69]}, "next_atom_beyond_those_A": 3.8, "Voronoi_volume_A3": 13.8, "from_the_nearest_Rh_site_A": 0.0, "Bader_charge_e": 1.63}, "emptiest_Rh_site_before_it_was_emptied": {"neighbours_A": {"Rh": [2.69, 2.69, 2.69, 2.69, 2.69, 2.69, 2.69, 2.69, 2.69, 2.69, 2.69, 2.69]}, "next_atom_beyond_those_A": 3.8, "Voronoi_volume_A3": 13.7}, "nearest_atom_to_that_site_now_A": 2.62, "Ta_to_that_A": 7.11, "over_the_lowest_form_eV": {"r²SCAN": 0.07}}, {"form": "C", "Ta": {"neighbours_A": {"Rh": [2.63, 2.63, 2.63, 2.63, 2.69, 2.69, 2.72, 2.72, 2.72, 2.72, 2.74]}, "next_atom_beyond_those_A": 3.7, "Voronoi_volume_A3": 14.8, "from_the_nearest_Rh_site_A": 0.08, "Bader_charge_e": 1.62}, "emptiest_Rh_site_before_it_was_emptied": {"neighbours_A": {"Rh": [2.69, 2.69, 2.69, 2.69, 2.69, 2.69, 2.69, 2.69, 2.69, 2.69, 2.69, 2.69]}, "next_atom_beyond_those_A": 3.8, "Voronoi_volume_A3": 13.7}, "nearest_atom_to_that_site_now_A": 2.6, "Ta_to_that_A": 2.6, "over_the_lowest_form_eV": {"r²SCAN": 0.15}}, {"form": "D", "Ta": {"neighbours_A": {"Rh": [2.68, 2.68, 2.68, 2.68, 2.69, 2.69, 2.69, 2.69, 2.69, 2.69, 2.71, 2.71]}, "next_atom_beyond_those_A": 3.79, "Voronoi_volume_A3": 13.8, "from_the_nearest_Rh_site_A": 0.0, "Bader_charge_e": 1.62}, "emptiest_Rh_site_before_it_was_emptied": {"neighbours_A": {"Rh": [2.69, 2.69, 2.69, 2.69, 2.69, 2.69, 2.69, 2.69, 2.69, 2.69, 2.69, 2.69]}, "next_atom_beyond_those_A": 3.8, "Voronoi_volume_A3": 13.7}, "nearest_atom_to_that_site_now_A": 2.64, "Ta_to_that_A": 4.65, "over_the_lowest_form_eV": {"r²SCAN": 0.18}}], "lowest_form_over_the_lowest_state_of_Ta_here_eV": {"r²SCAN": 1.7, "PBEsol": 1.94, "RPBE": 1.59}, "main_hops": [{"hop": 1, "between_forms": ["C", "C"], "atoms_that_move_A": [["Ta", 2.52]], "Ta_at_the_top": {"neighbours_A": {"Rh": [2.45, 2.45, 2.45, 2.45, 2.92, 2.92, 2.92, 2.92]}, "next_atom_beyond_those_A": 3.52, "Voronoi_volume_A3": 17.2, "Bader_charge_e": 1.61}, "top_over_its_two_ends_eV": {"r²SCAN": [1.72, 1.72]}, "top_over_the_lowest_form_eV": {"r²SCAN": 1.88}}, {"hop": 2, "between_forms": ["C", "D"], "atoms_that_move_A": [["Rh", 2.62]], "Rh_at_the_top": {"neighbours_A": {"Rh": [2.46, 2.47, 2.47, 2.47, 2.88, 2.89, 2.9, 2.93]}, "next_atom_beyond_those_A": 3.48, "Voronoi_volume_A3": 17.2, "Bader_charge_e": 0.06}, "top_over_its_two_ends_eV": {"r²SCAN": [1.86, 1.83]}, "top_over_the_lowest_form_eV": {"r²SCAN": 2.01}}], "lowest_route_in_any_direction": {"hops_in_a_repeat": 7, "repeat_A": 2.69, "highest_hop": 2, "migration_barrier_eV": {"r²SCAN": 2.01, "PBEsol": 2.12, "RPBE": 1.86}}}, {"defect": "Ta as an interstitial, or on a site beside an interstitial Rh atom", "not_calculated": "The learned potential put this defect's forms, and any routes that it found, over 1 eV above another's."}], "at_the_boundary": [{"defect": "Ta on a site", "searched": {"PET-MAD": {"starts": 25, "forms": 9}, "r²SCAN": {"forms": 4}}, "forms": [{"form": "A", "Ta": {"height_A": 1.8, "neighbours_A": {"Rh": [2.63, 2.65, 2.66, 2.68, 2.7, 2.72, 2.73, 2.74, 2.74, 2.77, 2.87, 3.05]}, "next_atom_beyond_those_A": 3.55, "Voronoi_volume_A3": 14.8, "from_the_nearest_Rh_site_A": 0.11, "Bader_charge_e": 1.62}, "over_the_lowest_form_eV": {"r²SCAN": 0.0}}, {"form": "B", "Ta": {"height_A": 3.39, "neighbours_A": {"Rh": [2.68, 2.68, 2.68, 2.69, 2.69, 2.69, 2.7, 2.7, 2.71, 2.71, 2.72, 2.73]}, "next_atom_beyond_those_A": 3.62, "Voronoi_volume_A3": 13.9, "from_the_nearest_Rh_site_A": 0.02, "Bader_charge_e": 1.62}, "over_the_lowest_form_eV": {"r²SCAN": 0.08}}], "lowest_form_over_the_lowest_state_of_Ta_here_eV": {"r²SCAN": 0.0, "PBEsol": 0.0, "RPBE": 0.0}}, {"defect": "Ta in place of Rh, with one Rh vacancy", "searched": {"PET-MAD": {"starts": 292, "forms": 262, "paths": 268}, "r²SCAN": {"forms": 17, "paths": 11, "further_tops_looked_at": 6}}, "forms": [{"form": "A", "Ta": {"height_A": 1.67, "neighbours_A": {"Rh": [2.63, 2.63, 2.64, 2.7, 2.72, 2.73, 2.75, 2.78, 2.82, 2.85, 2.86]}, "next_atom_beyond_those_A": 3.49, "Voronoi_volume_A3": 15.6, "from_the_nearest_Rh_site_A": 0.23, "Bader_charge_e": 1.62}, "emptiest_Rh_site_before_it_was_emptied": {"height_A": 0.52, "neighbours_A": {"Rh": [2.48, 2.52, 2.55, 2.58, 2.59, 2.6, 2.61, 2.64, 2.66]}, "next_atom_beyond_those_A": 3.45, "Voronoi_volume_A3": 14.0}, "nearest_atom_to_that_site_now_A": 2.18, "Ta_to_that_A": 2.45, "over_the_lowest_form_eV": {"r²SCAN": 0.0}}, {"form": "B", "Ta": {"height_A": 1.77, "neighbours_A": {"Rh": [2.57, 2.61, 2.65, 2.67, 2.67, 2.73, 2.76, 2.78, 2.81, 2.87, 2.93]}, "next_atom_beyond_those_A": 3.36, "Voronoi_volume_A3": 15.3, "from_the_nearest_Rh_site_A": 0.14, "Bader_charge_e": 1.61}, "emptiest_Rh_site_before_it_was_emptied": {"height_A": 0.52, "neighbours_A": {"Rh": [2.48, 2.52, 2.55, 2.58, 2.59, 2.6, 2.61, 2.64, 2.66]}, "next_atom_beyond_those_A": 3.45, "Voronoi_volume_A3": 14.0}, "nearest_atom_to_that_site_now_A": 2.16, "Ta_to_that_A": 2.55, "over_the_lowest_form_eV": {"r²SCAN": 0.02}}, {"form": "C", "Ta": {"height_A": 0.69, "neighbours_A": {"Rh": [2.48, 2.51, 2.58, 2.62, 2.74, 2.86, 2.88, 2.88, 2.9, 2.99]}, "next_atom_beyond_those_A": 3.14, "Voronoi_volume_A3": 15.9, "from_the_nearest_Rh_site_A": 0.31, "Bader_charge_e": 1.6}, "emptiest_Rh_site_before_it_was_emptied": {"height_A": 0.52, "neighbours_A": {"Rh": [2.48, 2.52, 2.55, 2.58, 2.59, 2.6, 2.61, 2.64, 2.66]}, "next_atom_beyond_those_A": 3.45, "Voronoi_volume_A3": 14.0}, "nearest_atom_to_that_site_now_A": 2.02, "Ta_to_that_A": 2.35, "over_the_lowest_form_eV": {"r²SCAN": 0.11}}, {"form": "D", "Ta": {"height_A": 0.66, "neighbours_A": {"Rh": [2.46, 2.57, 2.63, 2.64, 2.68, 2.68]}, "next_atom_beyond_those_A": 2.96, "Voronoi_volume_A3": 16.5, "from_the_nearest_Rh_site_A": 0.24, "Bader_charge_e": 1.62}, "emptiest_Rh_site_before_it_was_emptied": {"height_A": 0.52, "neighbours_A": {"Rh": [2.48, 2.52, 2.55, 2.58, 2.59, 2.6, 2.61, 2.64, 2.66]}, "next_atom_beyond_those_A": 3.45, "Voronoi_volume_A3": 14.0}, "nearest_atom_to_that_site_now_A": 1.8, "Ta_to_that_A": 2.36, "over_the_lowest_form_eV": {"r²SCAN": 0.17}}, {"form": "E", "Ta": {"height_A": 0.45, "neighbours_A": {"Rh": [2.5, 2.55, 2.56, 2.57, 2.59, 2.6, 2.62, 2.64, 2.72]}, "next_atom_beyond_those_A": 3.49, "Voronoi_volume_A3": 14.1, "from_the_nearest_Rh_site_A": 0.12, "Bader_charge_e": 1.54}, "emptiest_Rh_site_before_it_was_emptied": {"height_A": 0.52, "neighbours_A": {"Rh": [2.48, 2.52, 2.55, 2.58, 2.59, 2.6, 2.61, 2.64, 2.66]}, "next_atom_beyond_those_A": 3.45, "Voronoi_volume_A3": 14.0}, "nearest_atom_to_that_site_now_A": 1.93, "Ta_to_that_A": 3.34, "over_the_lowest_form_eV": {"r²SCAN": 0.28}}, {"form": "F", "Ta": {"height_A": 0.46, "neighbours_A": {"Rh": [2.52, 2.53, 2.57, 2.57, 2.59, 2.62, 2.64, 2.67, 2.84, 3.07]}, "next_atom_beyond_those_A": 3.48, "Voronoi_volume_A3": 14.3, "from_the_nearest_Rh_site_A": 0.26, "Bader_charge_e": 1.56}, "emptiest_Rh_site_before_it_was_emptied": {"height_A": 0.52, "neighbours_A": {"Rh": [2.48, 2.52, 2.55, 2.58, 2.59, 2.6, 2.61, 2.64, 2.66]}, "next_atom_beyond_those_A": 3.45, "Voronoi_volume_A3": 14.0}, "nearest_atom_to_that_site_now_A": 2.06, "Ta_to_that_A": 4.52, "over_the_lowest_form_eV": {"r²SCAN": 0.35}}, {"form": "G", "Ta": {"height_A": 0.46, "neighbours_A": {"Rh": [2.51, 2.51, 2.53, 2.54, 2.61, 2.67, 2.73, 2.93, 2.94]}, "next_atom_beyond_those_A": 3.43, "Voronoi_volume_A3": 15.9, "from_the_nearest_Rh_site_A": 0.4, "Bader_charge_e": 1.56}, "emptiest_Rh_site_before_it_was_emptied": {"height_A": 0.85, "neighbours_A": {"Rh": [2.48, 2.52, 2.6, 2.62, 2.64, 2.68, 2.73, 2.77, 2.89, 2.91]}, "next_atom_beyond_those_A": 3.2, "Voronoi_volume_A3": 14.9}, "nearest_atom_to_that_site_now_A": 2.25, "Ta_to_that_A": 2.25, "over_the_lowest_form_eV": {"r²SCAN": 0.46}}, {"form": "H", "Ta": {"height_A": 0.4, "neighbours_A": {"Rh": [2.5, 2.56, 2.56, 2.59, 2.6, 2.63, 2.65, 2.66, 2.73]}, "next_atom_beyond_those_A": 3.38, "Voronoi_volume_A3": 14.3, "from_the_nearest_Rh_site_A": 0.13, "Bader_charge_e": 1.55}, "emptiest_Rh_site_before_it_was_emptied": {"height_A": 0.85, "neighbours_A": {"Rh": [2.48, 2.52, 2.6, 2.62, 2.64, 2.68, 2.73, 2.77, 2.89, 2.91]}, "next_atom_beyond_those_A": 3.2, "Voronoi_volume_A3": 14.9}, "nearest_atom_to_that_site_now_A": 2.26, "Ta_to_that_A": 4.16, "over_the_lowest_form_eV": {"r²SCAN": 0.59}}, {"form": "I", "Ta": {"height_A": 0.46, "neighbours_A": {"Rh": [2.45, 2.51, 2.56, 2.59, 2.62, 2.69, 2.7, 2.74]}, "next_atom_beyond_those_A": 3.4, "Voronoi_volume_A3": 16.1, "from_the_nearest_Rh_site_A": 0.27, "Bader_charge_e": 1.53}, "emptiest_Rh_site_before_it_was_emptied": {"height_A": 0.85, "neighbours_A": {"Rh": [2.48, 2.52, 2.6, 2.62, 2.64, 2.68, 2.73, 2.77, 2.89, 2.91]}, "next_atom_beyond_those_A": 3.2, "Voronoi_volume_A3": 14.9}, "nearest_atom_to_that_site_now_A": 2.24, "Ta_to_that_A": 2.27, "over_the_lowest_form_eV": {"r²SCAN": 0.68}}], "lowest_form_over_the_lowest_state_of_Ta_here_eV": {"r²SCAN": 0.98, "PBEsol": 1.03, "RPBE": 0.89}, "main_hops": [{"hop": 1, "between_forms": ["C", "G"], "atoms_that_move_A": [["Ta", 2.0]], "Ta_at_the_top": {"height_A": 0.58, "neighbours_A": {"Rh": [2.4, 2.56, 2.56, 2.57, 2.62, 2.88, 3.03, 3.04]}, "next_atom_beyond_those_A": 3.21, "Voronoi_volume_A3": 16.8, "Bader_charge_e": 1.58}, "top_over_its_two_ends_eV": {"r²SCAN": [0.72, 0.37]}, "top_over_the_lowest_form_eV": {"r²SCAN": 0.84}}, {"hop": 2, "between_forms": ["one that isn't listed", "C"], "atoms_that_move_A": [["Rh", 2.07]], "Rh_at_the_top": {"height_A": 0.49, "neighbours_A": {"Rh": [2.37, 2.48, 2.51]}, "next_atom_beyond_those_A": 2.79, "Voronoi_volume_A3": 17.4, "Bader_charge_e": 0.01}, "top_over_the_lowest_form_eV": {"r²SCAN": 0.88}}, {"hop": 3, "between_forms": ["F", "G"], "atoms_that_move_A": [["Rh", 1.88]], "Rh_at_the_top": {"height_A": 0.53, "neighbours_A": {"Rh": [2.37, 2.48, 2.49, 2.73, 2.87, 2.99, 3.0]}, "next_atom_beyond_those_A": 3.2, "Voronoi_volume_A3": 17.3, "Bader_charge_e": -0.01}, "top_over_its_two_ends_eV": {"r²SCAN": [0.62, 0.51]}, "top_over_the_lowest_form_eV": {"r²SCAN": 0.97}}, {"hop": 4, "between_forms": ["one that isn't listed", "one that isn't listed"], "atoms_that_move_A": [["Rh", 2.09]], "Rh_at_the_top": {"height_A": 0.46, "neighbours_A": {"Rh": [2.36, 2.47, 2.52, 2.75, 2.84]}, "next_atom_beyond_those_A": 3.04, "Voronoi_volume_A3": 17.2, "Bader_charge_e": -0.07}, "top_over_the_lowest_form_eV": {"r²SCAN": 0.98}}, {"hop": 5, "between_forms": ["D", "I"], "atoms_that_move_A": [["Ta", 2.11]], "Ta_at_the_top": {"height_A": 0.5, "neighbours_A": {"Rh": [2.36, 2.47, 2.51, 2.71, 2.82, 2.86]}, "next_atom_beyond_those_A": 3.04, "Voronoi_volume_A3": 17.1, "Bader_charge_e": 1.56}, "top_over_its_two_ends_eV": {"r²SCAN": [0.89, 0.38]}, "top_over_the_lowest_form_eV": {"r²SCAN": 1.06}}, {"hop": 6, "between_forms": ["E", "H"], "atoms_that_move_A": [["Rh", 2.12]], "Rh_at_the_top": {"height_A": 0.5, "neighbours_A": {"Rh": [2.37, 2.48, 2.51]}, "next_atom_beyond_those_A": 2.77, "Voronoi_volume_A3": 17.3, "Bader_charge_e": 0.03}, "top_over_its_two_ends_eV": {"r²SCAN": [0.83, 0.52]}, "top_over_the_lowest_form_eV": {"r²SCAN": 1.11}}], "lowest_route_along_[-111]": {"hops_in_a_repeat": 20, "repeat_A": {"[-111]": 6.58, "[1-45]": 0.0}, "highest_hop": 4, "migration_barrier_eV": {"r²SCAN": 0.98, "PBEsol": 0.98, "RPBE": 0.88}}, "lowest_route_along_[1-45]": {"hops_in_a_repeat": 10, "repeat_A": {"[-111]": 2.19, "[1-45]": 4.1}, "highest_hop": 6, "migration_barrier_eV": {"r²SCAN": 1.11, "PBEsol": 1.18, "RPBE": 0.99}}}, {"defect": "Ta as an interstitial, or on a site beside an interstitial Rh atom", "not_calculated": "The learned potential put this defect's forms, and any routes that it found, over 1 eV above another's."}], "result": {"in the perfect crystal": {"carried_in_r²SCAN_by": "Ta in place of Rh, with one Rh vacancy", "activation_energy_eV": {"r²SCAN": 3.71, "PBEsol": 4.05, "RPBE": 3.45}}, "along [-111]": {"carried_in_r²SCAN_by": "Ta in place of Rh, with one Rh vacancy", "activation_energy_eV": {"r²SCAN": 1.96, "PBEsol": 2.01, "RPBE": 1.77}}, "along [1-45]": {"carried_in_r²SCAN_by": "Ta in place of Rh, with one Rh vacancy", "activation_energy_eV": {"r²SCAN": 2.09, "PBEsol": 2.2, "RPBE": 1.88}}, "segregation_energy_eV_negative_if_bound": {"r²SCAN": -0.06, "PBEsol": -0.11, "RPBE": -0.05}, "easiest_top_over_the_lowest_state_in_the_perfect_crystal_eV": {"r²SCAN": 1.9, "PBEsol": 1.9, "RPBE": 1.71}, "easiest_direction_less_the_perfect_crystal_eV": {"r²SCAN": -1.75, "PBEsol": -2.04, "RPBE": -1.69}, "agreement": "The methods agree on the sign. In r²SCAN, PBEsol and RPBE the activation energy is lower along the boundary. They span 0.35 eV, or 17% of the largest.", "with_the_segregation_energy_counted": {"about": "That difference plus the segregation energy is the change in the activation energy of the flux of Ta, while it's dilute and in equilibrium with the perfect crystal. A strongly bound one soon fills its sites, and then gains less.", "easiest_direction_less_the_perfect_crystal_eV": {"r²SCAN": -1.81, "PBEsol": -2.15, "RPBE": -1.74}, "agreement": "The methods agree on the sign. In r²SCAN, PBEsol and RPBE that flux has a lower activation energy along the boundary. They span 0.41 eV, or 19% of the largest."}, "log10_rates": {"about": "The common logarithm of (kT/h) exp(−E/kT), per second, with that activation energy as E. The prefactor is assumed, and entropies and correlation are left out, so it may be off by a few powers of ten.", "at_100_C": {"easiest direction": {"r²SCAN": -13.6, "PBEsol": -14.3, "RPBE": -11.0, "spread": 3.3}, "perfect crystal": {"r²SCAN": -37.2, "PBEsol": -41.8, "RPBE": -33.7, "spread": 8.1}}, "at_400_C": {"easiest direction": {"r²SCAN": -1.5, "PBEsol": -1.9, "RPBE": -0.1, "spread": 1.8}, "perfect crystal": {"r²SCAN": -14.6, "PBEsol": -17.2, "RPBE": -12.7, "spread": 4.5}}}}, "structures": {"of": "Ta in place of Rh, with one Rh vacancy, at the boundary, relaxed in r²SCAN", "cell_A": [[8.7772, -4.1051, 0.0], [2.1943, 8.2103, 0.0], [0.0, 0.0, 24.8754]], "boundary_at_z_A": 12.44, "symbols": "Rh Rh Rh Rh Rh Rh Rh Rh Rh Rh Rh Rh Rh Rh Rh Rh Rh Rh Rh Rh Rh Rh Rh Rh Rh Rh Rh Rh Rh Rh Rh Rh Rh Rh Rh Rh Rh Rh Rh Rh Rh Rh Rh Rh Rh Rh Rh Rh Rh Rh Rh Rh Rh Rh Rh Rh Rh Rh Rh Rh Rh Rh Rh Rh Rh Rh Rh Rh Rh Rh Rh Rh Rh Rh Rh Rh Rh Rh Rh Rh Rh Rh Rh Rh Rh Rh Rh Rh Rh Rh Rh Rh Rh Rh Rh Rh Rh Rh Rh Rh Rh Rh Rh Rh Rh Rh Rh Rh Rh Rh Rh Rh Rh Rh Rh Rh Rh Rh Rh Rh Rh Rh Rh Rh Rh Rh Rh Rh Rh Rh Rh Rh Rh Rh Rh Rh Rh Rh Rh Rh Rh Rh Ta", "lowest_form_A": [[2.66, 3.67, 0.52], [0.66, 5.29, 0.85], [0.54, 2.43, 1.38], [-1.68, 3.95, 1.9], [1.61, 3.95, 22.97], [1.64, 6.53, 23.5], [-0.44, 1.18, 24.03], [-0.63, 3.67, 24.35], [9.25, 3.67, 0.52], [7.24, 5.29, 0.85], [7.12, 2.43, 1.38], [4.9, 3.95, 1.9], [8.19, 3.95, 22.97], [8.22, 6.53, 23.5], [6.14, 1.18, 24.03], [5.96, 3.67, 24.35], [7.05, 7.78, 0.52], [5.04, 9.39, 0.85], [4.93, 6.53, 1.38], [2.71, 8.06, 1.9], [6.0, 8.06, 22.97], [6.02, 10.64, 23.5], [3.95, 5.29, 24.03], [3.76, 7.78, 24.35], [2.74, 5.44, 2.44], [2.73, 2.77, 2.95], [0.53, 4.25, 3.42], [0.54, 1.61, 3.95], [-1.66, 3.08, 4.45], [2.73, 4.54, 4.98], [0.53, 6.0, 5.48], [0.52, 3.37, 5.96], [0.53, 0.74, 6.5], [2.72, 6.31, 7.01], [2.71, 3.67, 7.5], [0.52, 5.12, 8.02], [0.52, 2.5, 8.51], [-1.67, 3.96, 9.07], [2.72, 5.42, 9.56], [2.69, 2.82, 10.07], [0.57, 4.26, 10.6], [0.52, 1.67, 11.02], [2.57, 6.84, 11.7], [-0.46, 4.55, 12.95], [1.68, 3.08, 13.06], [1.71, 5.73, 13.76], [-0.5, 2.77, 14.82], [-0.5, 5.4, 15.37], [1.71, 3.96, 15.77], [1.67, 6.59, 16.33], [3.86, 5.12, 16.83], [-0.54, 3.66, 17.4], [1.66, 2.21, 17.88], [1.67, 4.84, 18.35], [1.66, 7.46, 18.9], [-0.53, 1.89, 19.4], [-0.54, 4.54, 19.9], [1.66, 3.08, 20.42], [1.65, 5.72, 20.92], [3.83, 4.24, 21.46], [-0.55, 2.77, 21.92], [-0.54, 5.44, 22.44], [9.32, 5.44, 2.43], [9.31, 2.78, 2.95], [7.11, 4.25, 3.42], [7.12, 1.62, 3.94], [4.92, 3.08, 4.45], [9.31, 4.54, 4.98], [7.12, 6.01, 5.48], [7.1, 3.36, 5.97], [7.11, 0.74, 6.5], [9.3, 6.32, 6.98], [9.3, 3.66, 7.49], [7.1, 5.13, 8.01], [7.1, 2.48, 8.52], [4.91, 3.97, 9.07], [9.31, 5.43, 9.5], [9.31, 2.75, 10.04], [7.15, 4.25, 10.52], [7.08, 1.72, 11.1], [9.18, 7.02, 11.63], [9.4, 4.52, 11.91], [6.2, 4.54, 12.92], [8.14, 2.91, 13.3], [8.26, 5.78, 13.83], [10.47, 4.26, 14.32], [6.04, 2.79, 14.86], [6.06, 5.43, 15.37], [8.26, 3.96, 15.84], [8.28, 6.62, 16.36], [10.45, 5.13, 16.85], [6.04, 3.67, 17.38], [8.24, 2.2, 17.89], [8.25, 4.84, 18.37], [8.24, 7.47, 18.91], [6.04, 1.89, 19.39], [6.04, 4.54, 19.9], [8.24, 3.08, 20.42], [8.24, 5.71, 20.93], [10.41, 4.24, 21.46], [6.03, 2.78, 21.92], [6.04, 5.44, 22.44], [7.13, 9.54, 2.43], [7.11, 6.88, 2.95], [4.92, 8.35, 3.42], [4.93, 5.72, 3.95], [2.73, 7.18, 4.47], [7.12, 8.65, 4.98], [4.92, 10.11, 5.48], [4.91, 7.48, 5.99], [4.92, 4.85, 6.5], [7.1, 10.43, 6.99], [7.11, 7.78, 7.5], [4.9, 9.25, 8.03], [4.9, 6.59, 8.54], [2.73, 8.06, 9.06], [7.09, 9.56, 9.52], [7.08, 6.87, 10.05], [4.94, 8.35, 10.54], [4.85, 5.72, 11.1], [6.86, 11.19, 11.67], [7.18, 8.66, 11.92], [3.9, 8.65, 12.9], [5.91, 7.0, 13.25], [6.03, 9.86, 13.83], [8.27, 8.36, 14.32], [3.84, 6.88, 14.82], [3.86, 9.57, 15.32], [6.06, 8.06, 15.83], [6.05, 10.73, 16.32], [8.24, 9.24, 16.86], [3.86, 7.78, 17.37], [6.05, 6.31, 17.89], [6.05, 8.93, 18.39], [6.04, 11.58, 18.9], [3.86, 6.01, 19.4], [3.85, 8.64, 19.89], [6.05, 7.18, 20.42], [6.04, 9.83, 20.93], [8.22, 8.35, 21.46], [3.83, 6.88, 21.92], [3.85, 9.54, 22.44], [3.88, 4.26, 14.11]], "top_of_the_easiest_route_A": [[2.66, 3.67, 0.52], [0.66, 5.29, 0.85], [0.54, 2.43, 1.38], [-1.68, 3.95, 1.9], [1.61, 3.95, 22.97], [1.64, 6.53, 23.5], [-0.44, 1.18, 24.03], [-0.63, 3.67, 24.35], [9.25, 3.67, 0.52], [7.24, 5.29, 0.85], [7.12, 2.43, 1.38], [4.9, 3.95, 1.9], [8.19, 3.95, 22.97], [8.22, 6.53, 23.5], [6.14, 1.18, 24.03], [5.96, 3.67, 24.35], [7.05, 7.78, 0.52], [5.04, 9.39, 0.85], [4.93, 6.53, 1.38], [2.71, 8.06, 1.9], [6.0, 8.06, 22.97], [6.02, 10.64, 23.5], [3.95, 5.29, 24.03], [3.76, 7.78, 24.35], [2.74, 5.42, 2.43], [2.72, 2.76, 2.95], [0.52, 4.23, 3.41], [0.53, 1.59, 3.94], [-1.67, 3.06, 4.44], [2.72, 4.51, 4.97], [0.52, 5.97, 5.47], [0.51, 3.34, 5.95], [0.52, 0.69, 6.49], [2.7, 6.28, 6.98], [2.69, 3.63, 7.5], [0.51, 5.1, 8.01], [0.5, 2.45, 8.46], [-1.73, 3.9, 9.0], [2.68, 5.37, 9.62], [2.68, 2.7, 10.08], [0.5, 4.18, 10.48], [0.41, 1.58, 10.88], [2.71, 7.1, 11.79], [-0.13, 4.39, 12.94], [1.63, 1.52, 12.9], [1.69, 5.88, 13.91], [3.93, 4.3, 14.34], [-0.46, 2.79, 14.85], [-0.48, 5.46, 15.38], [1.72, 4.01, 15.85], [1.68, 6.67, 16.4], [3.88, 5.2, 16.87], [-0.51, 3.7, 17.39], [1.68, 2.26, 17.91], [1.68, 4.88, 18.39], [1.67, 7.5, 18.93], [-0.52, 1.92, 19.41], [-0.53, 4.57, 19.9], [1.67, 3.1, 20.43], [1.66, 5.74, 20.93], [3.84, 4.26, 21.46], [-0.55, 2.79, 21.92], [-0.54, 5.45, 22.45], [9.32, 5.43, 2.43], [9.3, 2.76, 2.95], [7.1, 4.23, 3.42], [7.11, 1.6, 3.94], [4.91, 3.06, 4.46], [9.3, 4.51, 4.97], [7.1, 5.97, 5.48], [7.09, 3.33, 5.97], [7.1, 0.71, 6.49], [9.28, 6.27, 6.96], [9.28, 3.62, 7.5], [7.06, 5.08, 8.01], [7.09, 2.44, 8.55], [4.88, 3.91, 9.04], [9.23, 5.38, 9.48], [9.31, 2.72, 10.08], [7.1, 4.18, 10.55], [7.15, 1.53, 11.11], [9.2, 7.04, 11.6], [9.33, 4.53, 11.94], [6.18, 4.57, 12.97], [8.09, 2.79, 13.21], [8.23, 5.89, 13.8], [10.55, 4.37, 14.25], [6.08, 2.84, 14.87], [6.09, 5.53, 15.36], [8.3, 4.02, 15.78], [8.29, 6.65, 16.35], [10.47, 5.18, 16.87], [6.08, 3.72, 17.39], [8.26, 2.25, 17.9], [8.27, 4.88, 18.37], [8.26, 7.5, 18.92], [6.06, 1.93, 19.4], [6.06, 4.57, 19.9], [8.25, 3.1, 20.42], [8.24, 5.74, 20.93], [10.42, 4.26, 21.47], [6.04, 2.79, 21.92], [6.05, 5.45, 22.45], [7.13, 9.53, 2.43], [7.11, 6.87, 2.95], [4.91, 8.33, 3.42], [4.92, 5.7, 3.95], [2.72, 7.16, 4.45], [7.11, 8.62, 4.98], [4.91, 10.08, 5.49], [4.9, 7.44, 5.98], [4.89, 4.81, 6.51], [7.09, 10.38, 7.0], [7.08, 7.73, 7.49], [4.89, 9.16, 8.02], [4.87, 6.54, 8.56], [2.7, 8.0, 9.04], [7.08, 9.49, 9.53], [7.06, 6.84, 10.05], [4.88, 8.3, 10.69], [4.83, 5.63, 11.1], [7.0, 11.15, 11.6], [7.18, 8.62, 11.96], [5.68, 7.06, 13.16], [6.1, 9.94, 13.84], [8.35, 8.43, 14.29], [3.85, 6.98, 14.86], [3.9, 9.6, 15.42], [6.11, 8.12, 15.8], [6.08, 10.75, 16.37], [8.27, 9.27, 16.87], [3.89, 7.82, 17.4], [6.08, 6.36, 17.89], [6.07, 8.99, 18.39], [6.06, 11.62, 18.91], [3.87, 6.04, 19.4], [3.87, 8.67, 19.91], [6.06, 7.21, 20.43], [6.05, 9.85, 20.93], [8.23, 8.37, 21.46], [3.84, 6.89, 21.93], [3.85, 9.55, 22.45], [2.58, 4.31, 12.13]]}, "run_times": ["search for forms and paths on the learned potential PET-MAD, 14 runs (107 to 144 atoms): 3 to 3,156 s each on 8 vCPUs (AMD EPYC, Intel Xeon).", "search for forms and paths on the learned potential PET-MAD, 2 runs (143 to 145 atoms): 1,207 to 1,964 s each on 16 vCPUs (Intel Xeon).", "force constants on the learned potential PET-MAD, from which DFT's optimiser starts, 12 runs (143 to 144 atoms): 43 to 187 s each on 8 vCPUs (AMD EPYC, Intel Xeon).", "r²SCAN relaxations of forms, paths and saddles in the DFT code, 13 runs (143 to 144 atoms): 14 to 94 s each on one H100.", "r²SCAN single point, with a search for lower electronic states, in the DFT code, 24 runs (107 to 144 atoms): 33 to 62 s each on one H100.", "PBEsol stresses of the perfect crystal, for its lattice, in the DFT code (1 atoms): 6 s on 16 vCPUs (AMD EPYC).", "PBEsol single point, with a search for lower electronic states, in the DFT code, 7 runs (143 to 144 atoms): 24 to 32 s each on one H100.", "RPBE stresses of the perfect crystal, for its lattice, in the DFT code (1 atoms): 5 s on 16 vCPUs (AMD EPYC).", "RPBE single point, with a search for lower electronic states, in the DFT code, 7 runs (143 to 144 atoms): 25 to 30 s each on one H100.", "r²SCAN single point, with a search for lower electronic states, in the DFT code, 2 runs (108 to 144 atoms): 39 to 45 s each on one H200.", "PBEsol single point, with a search for lower electronic states, in the DFT code (144 atoms): 28 s on one H200.", "RPBE single point, with a search for lower electronic states, in the DFT code (144 atoms): 24 s on one H200.", "r²SCAN relaxations of forms, paths and saddles in the DFT code, 8 runs (107 to 108 atoms): 324 to 1,545 s each on 8 vCPUs (AMD EPYC 9755, Intel Xeon, Intel Xeon Platinum 8259CL).", "PBEsol single point, with a search for lower electronic states, in the DFT code, 4 runs (107 to 108 atoms): 139 to 606 s each on 8 vCPUs (AMD EPYC, AMD EPYC 9755).", "RPBE single point, with a search for lower electronic states, in the DFT code, 4 runs (107 to 108 atoms): 259 to 507 s each on 8 vCPUs (AMD EPYC, AMD EPYC 9755)."]}